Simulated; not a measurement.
{"formula": "TaPt9Ga2", "space_group": "P4/mmm", "property": "plasma frequency and Fermi velocity", "method": {"name": "r²SCAN", "program": "The DFT code and BoltzTraP2 26.3.1", "known_error": "In our tests on 28 metals, its plasma frequencies missed the measured ones by 13% in the median and were mostly too high, most of all in the magnets Fe and FeSn, at 1.7 and 2.6 times the measured."}, "notes": ["BoltzTraP2 interpolated the bands from 300 irreducible k-points. The sums over the Fermi surface are at 300 K, without spin–orbit coupling. The plasma frequency is Drude's, unscreened. All electrons are taken to have one mean free path λ, which isn't calculated. Correlations that make electrons heavier are left out."], "structure": {"cell": {"a": 3.94, "c": 11.75}, "sites": [["Ta", "1a", 0, 0, 0], ["Pt", "1c", 0.5, 0.5, 0], ["Pt", "2e", 0, 0.5, 0.5], ["Pt", "2h", 0.5, 0.5, 0.3322], ["Pt", "4i", 0, 0.5, 0.1643], ["Ga", "2g", 0, 0, 0.3422]], "relaxed_in": "r²SCAN", "starting_structure": "a guess, made by putting other elements into another crystal's structure, and relaxing or resizing it with learned potentials"}, "values": {"plasma_frequency_eV": 2.73, "rms_fermi_velocity_1e5_m_per_s": 3.26, "resistivity_times_mean_free_path_1e-16_ohm_m2": 23.3, "lowest_plasma_frequency_eV": 2.68, "highest_plasma_frequency_eV": 2.84, "resistivity_times_mean_free_path_along_best_axis_1e-16_ohm_m2": 22.8, "resistivity_times_mean_free_path_along_worst_axis_1e-16_ohm_m2": 23.6}, "ground_state": {"method": "r²SCAN", "program": "dft", "energy_above_hull_meV_per_atom": 0, "magnetic_order": "none"}, "notes_on_the_results": {"notes": ["The plasma frequency is 2.68 eV in the ab plane and 2.84 along c, with a root mean square of 2.73. On their own k-mesh, these sums have 0.41 states per eV and atom at the Fermi level.", "The resistivity times λ is 23.6 × 10⁻¹⁶ Ω m² in the ab plane and 22.8 along c, with a harmonic mean of 23.3."]}, "run_times": {"this_property": ["r²SCAN single point with band energies (12 atoms, 256 k-points, bands at 56 k-points): 19 s on 4 vCPUs (AMD EPYC).", "r²SCAN single point with band energies, 4 runs (12 atoms, 256 k-points): from 12 s (bands at 126 k-points) to 27 s (bands at 320 k-points) on 16 vCPUs (AMD EPYC), summing to 75 s.", "BoltzTraP2, band interpolation and Boltzmann transport, 3 runs (12 atoms, 9 bands): from 4 s (56 irreducible k-points) to 5 s (126 irreducible k-points) on 4 vCPUs (AMD EPYC), summing to 13 s.", "Together these used 22 vCPU-minutes."]}}